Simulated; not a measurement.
{"formula": "Y10IrSb5", "space_group": "Pmc2_1", "property": "orbital make-up of the electronic states", "method": {"name": "r²SCAN+rVV10, with Löwdin's projections of the states", "program": "our DFT code", "known_error": "In our tests on 61 crystals, our DFT code and VASP agreed within 0.05 eV on a centre and 1 point on a share nine times in ten, but another choice of orbitals often changes a share by 10 to 60% of itself, and typically moves a centre by 0.1 eV, or by 0.3 for an early metal's d and 0.7 for a metal's p."}, "notes": ["Our DFT code projects the states on free atoms' orbitals, made orthogonal by Löwdin's method, and our own script averages over energy, so counts and shares are approximate.", "A shell's centre is the mean energy of the middle 80% of its filled states, over all its element's atoms, and its marks are the means around their 10% and 90% points. Its count includes its share of the bonds, so a formally empty shell has one too.", "Energies are from the Fermi level, and states are counted down to −12 eV, or −17 for Y 4d, Sb 5s and Sb 5p. A shell may have gaps between its marks, so its centre is a mean and needn't be a level. Weight in a distant band can pull a mark far out, and the centre too.", "Densities of states are of both spins, and are converged to about 5%, except beside narrow peaks and in dips. Those at the Fermi level are averaged over about 0.1 eV, so beside a steep edge they take in its tail.", "The rest of the states lies in shells that aren't named, such as most elements' outer s, or in no orbital, as between the atoms. Most metals' empty p shells aren't projected on, so their neighbours' counts and shares take in part of that weight.", "The d shell of Y is wide enough to take in part of the neighbours' states, so its weight in the filled states and at the Fermi level can be too high.", "These states are calculated without spin–orbit coupling, which would split Ir 5d and Sb 5p.", "The remaining notes are on the crystal's structure and ground state.", "r²SCAN+rVV10 can give a metal moments that are too large, or that the real one lacks, and can choose the wrong order."], "values": {"filled_shells": {"Y 4d": {"electrons_per_atom": 2.1, "centre_eV": -2.05, "lower_mark_eV": -5.8, "upper_mark_eV": -0.2}, "Ir 5d": {"electrons_per_atom": 7.9, "centre_eV": -2.87, "lower_mark_eV": -3.3, "upper_mark_eV": -2.4}, "Sb 5s": {"electrons_per_atom": 1.5, "centre_eV": -9.89, "lower_mark_eV": -10.3, "upper_mark_eV": -8.9}, "Sb 5p": {"electrons_per_atom": 3.8, "centre_eV": -3.13, "lower_mark_eV": -4.4, "upper_mark_eV": -2.0}}, "states_at_the_fermi_level_per_eV_per_atom": 0.61, "mean_states_per_eV_per_atom_in_ranges_from_the_fermi_level": {"−1.5 to 0 eV": 0.5, "−0.3 to 0 eV": 0.77, "0 to 0.3 eV": 0.7, "0 to 1.5 eV": 0.75}, "shares_at_the_fermi_level_percent": {"Y 4d": 78, "Sb 5p": 5, "Ir 5d": 2, "the rest": 15}, "states_at_the_fermi_level_per_eV_per_atom_of_its_element": {"Y 4d": 0.76, "Ir 5d": 0.19, "Sb 5s": 0.009, "Sb 5p": 0.098}}, "structure": {"cell": {"a": 9.175, "b": 7.974, "c": 12.021}, "sites": [["Y", "2a", 0, 0.0881, -0.0017], ["Y", "2a", 0, 0.1995, 0.287], ["Y", "2a", 0, 0.3802, 0.5907], ["Y", "2b", 0.5, 0.0948, 0], ["Y", "2b", 0.5, 0.2715, 0.2842], ["Y", "2b", 0.5, 0.423, 0.5622], ["Y", "4c", 0.1867, 0.4338, 0.8557], ["Y", "4c", 0.2814, 0.0679, 0.7192], ["Ir", "2a", 0, 0.1721, 0.7759], ["Sb", "2b", 0.5, 0.3412, 0.8114], ["Sb", "4c", 0.2425, 0.3169, 0.1151], ["Sb", "4c", 0.259, 0.1848, 0.4591]], "relaxed_in": "r²SCAN+rVV10", "starting_structure": "a guess, made by putting other elements into another crystal's structure, and relaxing or resizing it with learned potentials"}, "ground_state": {"method": "r²SCAN+rVV10", "program": "our DFT code", "energy_above_hull_meV_per_atom": 9, "magnetic_order": "ferromagnetic"}, "notes_on_the_results": {"notes": ["Within 1.5 eV of the Fermi level the density of states, per eV and atom and averaged over about 0.1 eV, is highest (0.84) at +0.95 eV. Unaveraged, it is under 0.002, as in a gap or a very light band, from about −1.62 to −1.42 eV."]}, "run_times": {"this_property": ["Our DFT code, r²SCAN+rVV10 single point with density of states, 2 runs (32 atoms, 378-point k-mesh for the density of states, spin-polarised): 27 min (60 k-points) and 63 min (210 k-points) on 16 vCPUs (Intel Xeon)."]}}